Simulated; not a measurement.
{"film": "Ni2Si", "space_group": "Pnma (62)", "method": "Exact exchange with the random phase approximation (RPA) on PBEsol's orbitals, in our DFT code, on rev-vdW-DF2's structures, with a screening cutoff of 400 eV whose convergence wasn't tested. Fermi–Dirac smearing of 0.1 eV is roughly taken out by the mean of the energy and the free energy, which wasn't tested against narrower widths. The RPA's values haven't been checked against measurements. The functionals beside it: Plane-wave PAW DFT in our DFT code, with no Hubbard U or spin–orbit coupling. rev-vdW-DF2 made the structures, and the other functionals are single points on those. Each energy had a search for lower electronic states, and is extrapolated to no smearing. optB88-vdW is close kin to rev-vdW-DF2, so their agreement shows little, and RPBE has no dispersion, which leaves layered and molecular crystals strained or unbound. VASP repeats three of the functionals on the same structures and meshes, at 600 eV, with its GW datasets for the transition metals, as the lower of runs with and without spin.", "doubt": "It's counted from ferromagnetic Ni, for which the RPA is more doubtful.", "static_energy_of_formation_from_the_solid_elements_in_eV_an_atom": {"by_mesh": [{"k_meshes": {"Ni2Si": "4×6×3", "Ni": "10×10×10", "Si": "7×7×7"}, "RPA": -0.454}, {"k_meshes": {"Ni2Si": "6×7×4", "Ni": "13×13×13", "Si": "9×9×9"}, "RPA": -0.457}, {"k_meshes": {"Ni2Si": "7×9×5", "Ni": "16×16×16", "Si": "11×11×11"}, "RPA": -0.457}], "functionals": {"rev-vdW-DF2": -0.53, "r²SCAN+rVV10": -0.536, "optB88-vdW": -0.464, "RPBE": -0.517}, "functionals_in_VASP": {"rev-vdW-DF2": -0.539, "r²SCAN+rVV10": -0.533, "optB88-vdW": -0.466}}, "VASP's_as_a_percentage_of_dft's": {"rev-vdW-DF2": 101.7, "r²SCAN+rVV10": 99.4, "optB88-vdW": 100.4}, "functionals_as_percentages_of_the_RPA_on_its_finest_mesh": {"rev-vdW-DF2": 116, "r²SCAN+rVV10": 117, "optB88-vdW": 102, "RPBE": 113}, "structure_in_rev-vdW-DF2": {"cell": {"a_Å": 5.016, "b_Å": 3.715, "c_Å": 7.04, "alpha": 90.0, "beta": 90.0, "gamma": 90.0}, "fractional_positions": "Si 0.7859 0.2500 0.1143; Si 0.2141 0.7500 0.8857; Si 0.2859 0.2500 0.3857; Si 0.7141 0.7500 0.6143; Ni 0.9598 0.2500 0.7965; Ni 0.0402 0.7500 0.2035; Ni 0.4598 0.2500 0.7035; Ni 0.5402 0.7500 0.2965; Ni 0.8310 0.2500 0.4393; Ni 0.1690 0.7500 0.5607; Ni 0.3310 0.2500 0.0607; Ni 0.6690 0.7500 0.9393"}, "run_times": ["the RPA on PBEsol's orbitals, in our DFT code, 4 runs (1 to 12 atoms): 13 to 23 s each on one H200.", "the RPA on PBEsol's orbitals, in our DFT code, 5 runs (1 to 2 atoms): 8 to 10 s each on one H100."]}